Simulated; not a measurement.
{"film": "amorphous In–Ga–Zn oxide (In:Ga:Zn = 1:2:1)", "defect": "one Cl in place of an O", "series": "Cl atoms in place of O in amorphous In–Ga–Zn oxide (In:Ga:Zn = 1:2:1), from site to site", "method": "Plane-wave PAW DFT in our DFT code, at the one k-point (¼, ¼, ¼) and at the film's own fixed lattice. r²SCAN found the structures, with the middle of a smooth cutoff at 330 eV in the searches and then at 540 eV. HSE06, DD-PBE0 and HISS are single points at those structures, at 510 eV. DD-PBE0 has 1/ε∞ = 0.287 of exact exchange, by the film's calculated ε∞, and HISS is a double range-separated hybrid. An even number of electrons was relaxed without spin, and then tested for a lower magnetic state in r²SCAN, but not in the hybrids. \"HSE06, relaxed\" is no single point, but has each structure converged again in HSE06. At each charge DFT relaxed starting structures about the site. Where a first round of those gave a form of the wanted sort, with an even number of electrons, a learned potential proposed more. The lowest form of that sort was taken, which needn't be the lowest in the cell. Where hops were searched, it then settled, step by step, into any lower minimum that it reaches with its charge kept, either over less than 0.2 eV or, if that minimum is no hop away, by a way no higher than its lowest hop. The film wasn't annealed about it. At +1 it's the ion Cl⁻ at the chosen O's site, or within 2.5 Å of it. At −1, r²SCAN searched for a form that traps two further electrons on metals, of which one lies within 4.2 Å of that site or of the ion. Where there is none, or the level (+1/−1) lies over the conduction edge, it's a shallow donor as far as this search shows, and any such trap is at most metastable. Its starts had the ion at or beside its site, so that form and level are for an ion that has had no time to diffuse away. Parting into a neutral vacancy and a distant ion is often lower, and is estimated apart, where both were calculated. That adds the vacancy's formation energy to that of the added ion that is its cell's lowest in r²SCAN, with no interaction or barrier. Charge 0 wasn't searched, since all three traps of one electron that we tested gave it to the band in a larger cell. A hop moves the defect by over 1.5 Å, or changes which anions are bonded to each other. It keeps its charge all the way, and in r²SCAN has a barrier back of at least 0.15 eV. Ways on which the charge leaves for a band weren't aimed at, and don't count. A move of under 2.5 Å counts only if the ion both loses a metal and gains one. Changing places with an O was hardly searched. A hop may only cross the void that it's in, and leaving that can take several times as much, so the lowest doesn't show how mobile it is. Its hops were aimed at places between the film's atoms. Most leave its own site vacant, though an O may move in. Those by way of a second vacancy, which may be far lower, weren't searched. A hop's barrier is r²SCAN's highest saddle over the start, with no zero-point energy or correction for images. Where it has several, those within 0.1 eV of that one were tested too, and some lower ones, as where its prefactor is large. Its rate adds the waiting time over any of them that lengthens the wait by a quarter or more in some method. An untested one may still be the slowest. A rate is along that one way, and counts no time in any minimum but the start. A hop's end may fall further. A single hop may be undone, so these aren't the activation energies of diffusion. Climbing-image nudged elastic bands (NEBs) ran towards the likeliest neighbouring minima. A saddle was sought at each hump, and any that converged was relaxed down both sides, until saddles, or NEBs with no hump, joined the two ends, or a few rounds had run. The lowest hops found are given, with each sort of end in turn. Rates are from harmonic transition-state theory with quantum modes and no thermal expansion, times Skodje and Truhlar's tunnelling factor for a parabolic barrier. A prefactor is one saddle's rate divided by exp(−barrier/kT), so it includes the zero-point energy, which the barrier leaves out. Every method's rate has r²SCAN's prefactor, in which any other mode within 15 cm⁻¹ of zero counts as 15. The modes are the whole cell's, at the lower cutoff. Structures and charges are r²SCAN's. A way that was still unjoined after a few rounds of NEBs was dropped, unless those put it under every joined hop, in which case more were run. In, Ga and Zn count as bonded to O, F or N within 2.65, 2.35 and 2.5 Å, and to Cl within 0.35 more. Two anions are bonded within 2.1 Å, or 2.3 with Cl. A metal's count of O leaves out an added O₂. Its bond to O is broken or made if it passes that length by 0.15 Å on both sides.", "film's_making": "The film is modelled by 8 cubic, periodic and stoichiometric cells of 171 atoms, with no surface and no hydrogen of their own. A learned potential cooled each from a melt, at 10 K/ps from 1,900 to 700 K, at no pressure. r²SCAN relaxed the cells to zero pressure, though a cube keeps a shear stress of about 1 GPa, and aged them: it put a vacancy (neutral, and +2) or a proton at each O, or a hydride beside each metal atom, relaxed, undid that and relaxed again, and kept any form that was over 0.04 eV lower with no O–O or metal–metal bond. A wider search can still find lower ones. A sputtered or ALD film isn't made so, and its structure may differ.", "known_errors": "At 14 sites of seven such defects in two compositions, r²SCAN's search was repeated with about twice the starts and paths. Two, of F and Cl in an O's place, found lower starts and hadn't ended. Of the others' 14 lowest barriers, eight stayed within 0.05 eV, and six fell, by 3 to 23%, so a lower hop is often missed. Converged again in cells four times as large, in r²SCAN at the lower cutoff, 13 barriers moved by 0.06 eV (root mean square; 4% of their mean), and one of them by about 20%. Another, which moves 26 atoms, didn't converge there. At the same structures, 94 r²SCAN barriers, none of them O₂'s, differed in VASP by 0.05 eV (root mean square; 4% of their mean), and the oxide ion's by 9%. Against the RPA at the same structures, 131 barriers of F, Cl, N₂ and the oxide ion differed by 8% in r²SCAN, 4% in HSE06, 5% in DD-PBE0 and 14% in HISS (root mean squares, over their mean of 1.3 eV). These defects' prefactors weren't tested, and nor was the harmonic approximation.", "lab_check": "We know of no measured barrier or rate that is surely this defect's, so these values are unchecked.", "cell": {"atoms": "In18 Ga36 Zn18 O99", "side_Å": 12.97, "film's_density_g/cm³": 5.66}, "site": "cell 4, site 90 (GaZn3), an O that was chosen at random, apart from its cell's others", "charges": [{"charge": "+1", "start": {"it_is": "a chloride ion", "its_anions": [{"atom": "Cl", "its_metals_(and_how_many_O_each_has)": "Zn at 2.35 Å (3 O), Zn at 2.44 Å (3 O), Zn at 2.49 Å (3 O)", "Bader_charge_e": -0.66}]}, "search": "18 relaxations at neighbouring places, 11 NEBs and 5 saddles, some of which may be the same", "hops": [{"hop": "Cl moves to another place", "its_move_Å": 4.51, "its_metals": {"kept": "none", "lost": "Zn3", "gained": "GaZn2"}, "from_its_site_at_the_start_and_the_end_Å": [1.2, 4.6], "an_O_ends_within_1_Å_of_where_it_was": false, "saddles_on_the_way": 1, "film's_change": {"furthest_move": "Cl by 4.51 Å", "move_over_0.5_Å": "1 Cl and 3 O", "bonds_made": "2 Ga–O"}, "saddle": {"its_unstable_mode_moves_most": "Cl", "its_anions": [{"atom": "Cl", "its_metals_(and_how_many_O_each_has)": "Ga at 2.27 Å (4 O), Zn at 2.62 Å (4 O), In at 2.81 Å (5 O)", "Bader_charge_e": -0.64}], "atoms_within_3.5_Å_of_the_moving_Cl_xyz": "Cl 0.00 0.00 0.00; Ga 0.99 0.13 2.04; Zn -0.07 2.22 -1.38; O -1.58 1.03 -1.83; O -0.16 -1.44 2.36; In -2.10 -1.10 1.51; O 2.53 0.79 1.00; Zn 1.01 -2.37 1.23; O 1.58 1.33 -2.14; O -2.39 -1.79 -0.43; Ga 2.79 0.97 -0.81; Zn -2.31 -0.70 -2.04", "imaginary_wavenumber_cm⁻¹": 74}, "end": {"it_is": "a chloride ion", "its_anions": [{"atom": "Cl", "its_metals_(and_how_many_O_each_has)": "Ga at 2.28 Å (4 O), Zn at 2.59 Å (4 O), Zn at 2.73 Å (4 O)", "Bader_charge_e": -0.66}]}, "end_over_the_start_eV": {"r²SCAN": 1.26, "HSE06": 1.39, "DD-PBE0": 1.41, "HISS": 1.57, "HSE06, relaxed": 1.38}, "barrier_eV": {"r²SCAN": 2.18, "HSE06": 2.32, "DD-PBE0": 2.35, "HISS": 2.53, "HSE06, relaxed": 2.32}, "barrier's_range_across_methods": {"eV": 0.36, "percent_of_their_mean": 15}, "zero-point_change_eV": -0.02, "rates": {"100 °C": {"prefactor_THz": 3.3, "log10_of_the_rate_per_second": {"r²SCAN": -16.9, "HSE06": -18.8, "DD-PBE0": -19.3, "HISS": -21.7, "HSE06, relaxed": -18.8}, "range_in_decades": 4.8}, "250 °C": {"prefactor_THz": 3.0, "log10_of_the_rate_per_second": {"r²SCAN": -8.5, "HSE06": -9.9, "DD-PBE0": -10.2, "HISS": -11.9, "HSE06, relaxed": -9.9}, "range_in_decades": 3.5}, "400 °C": {"prefactor_THz": 2.9, "log10_of_the_rate_per_second": {"r²SCAN": -3.8, "HSE06": -4.9, "DD-PBE0": -5.2, "HISS": -6.5, "HSE06, relaxed": -4.9}, "range_in_decades": 2.7}}}], "barriers_of_the_other_hops_that_were_found,_in_r²SCAN_at_the_lower_cutoff_eV": [2.19, 3.05]}], "note_on_the_runs": "A run of rough relaxations has up to four, with the time of all and the steps of the longest.", "run_times": ["rough r²SCAN relaxations of a search, in our DFT code, 5 runs (171 atoms): 585 to 1,425 s each on 4 vCPUs (AMD EPYC, Intel Xeon).", "rough r²SCAN bands, with their saddles and descents, in our DFT code, 11 runs (171 atoms): 277 to 7,539 s each on 4 vCPUs (AMD EPYC, Intel Xeon).", "r²SCAN saddle search and single point, in our DFT code (171 atoms): 496 s on 8 vCPUs (Intel Xeon).", "single points in HSE06, DD-PBE0, HISS, with the search for lower states, in our DFT code, 2 runs (171 atoms): 711 to 895 s each on 16 vCPUs (AMD EPYC).", "HSE06 saddle search and single point, in our DFT code (171 atoms): 773 s on 16 vCPUs (AMD EPYC).", "r²SCAN relaxation and single point, in our DFT code (171 atoms): 680 s on 8 vCPUs (Intel Xeon).", "HSE06 relaxation and single point, in our DFT code (171 atoms): 381 s on 16 vCPUs (AMD EPYC).", "the whole cell's rough r²SCAN force constants, by finite differences, in our DFT code (171 atoms): 309 s on one H100.", "the whole cell's rough r²SCAN force constants, by finite differences, in our DFT code (171 atoms): 24,740 s on 4 vCPUs (Intel Xeon)."]}